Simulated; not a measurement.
{"material": "P-3m1 HfTe₂(0001) on P-1 Fe₃Al₂Si₃(001)", "family": "metals on semiconductors and insulators", "design": {"substrate": "Fe3Al2Si3", "film": "HfTe2", "fit": 1}, "method": "One abrupt interface between two stoichiometric slabs in vacuum, at 0 K, with the film strained to the substrate. Indices are on the axes of each space group's standard setting. Each crystal was relaxed beforehand in r²SCAN+rVV10 in VASP. The learned potential PET-MAD ranked its faces and endings, and with D3 chose the arrangement, and but for magnetic metals and some other magnets set the film's thinning and inner displacements and each slab's far face, which DFT holds as they are. r²SCAN+rVV10 in our DFT code (PAW, 480 eV, dipole correction) relaxed up to 6 Å on each side of the interface, and the same atoms of each slab alone, for up to three pairs of endings. The values are those of the pair with the highest work of separation less the cost of its two cuts, which is the potential's less what the bare slabs gain in DFT. Band edges are those of the unstrained bulk crystals in HSE06, plus any spin–orbit shift from r²SCAN in VASP, lined up by the atoms' potentials in each slab's middle, and followed to the interface along any field there.", "check_against_measurements": {"summary": "The barriers were compared with published measurements on 249 pairs, whatever face was measured and with a pair's two barriers related by its measured gap, and were 0.45 eV off for electrons and 0.53 for holes (root mean square), with the largest misses on wide gaps. Their differences between two substrates under one metal beat predicting none, though for electrons only narrowly without the gaps of over 5 eV, but those between two metals on one substrate didn't: they were 0.44 eV off against 0.38, though 70% of those measured at 0.2 eV or more had the right sign. The works were compared with those of 62 pairs, mostly from liquid drops on ceramics or glass and then raised by 28% (the median by which the solid metals' calculated surface energies exceed their liquids' measured surface tensions), and were 0.76 J/m² too high on average, most of all on nitrides, SiC and diamond, and their differences were worse than predicting none (1.04 against 0.54 J/m²). The dipole is unchecked. Where two metals' barriers were calculated to differ by 0.65 eV or more, the measured difference was typically a third of that, so a ranking of metals is the calculation's, and may not hold in real contacts. The 25 electron barriers that were calculated at 0.6 eV or less, with 1.5 eV or more for holes, were 0.5 eV too low on average. About a fifth of the library was added after this comparison: most of its magnets, ordered alloys and semimetals, every crystal of over 24 atoms, and those with Pr, Nd or a noble gas. Eleven electron barriers with those metals, seven of them Cr's, were then 0.77 eV off, or 0.43 without Cr on BN, which was 2.2 eV too low. Three more were stopped unfinished.", "properties": {"electron barrier": {"bar": "missed, with an error in a change of substrate of 0.63 eV, against a bar of 0.40 and 1.31 for predicting no change", "least_change_taken_as_resolved": "0.65 eV"}, "hole barrier": {"bar": "missed, with an error in a change of substrate of 0.80 eV, against a bar of 0.40 and 1.71 for predicting no change", "least_change_taken_as_resolved": "0.8 eV"}}, "failed": {"a barrier's change between two metals on one substrate": "an error of 0.44 eV, against a bar of 0.40 and 0.38 for predicting no change", "work of separation": "an error in a change of 1.04 J/m², against a bar of 0.45 and 0.54 for predicting no change"}}, "known_limit": "Against measurements of liquid metals on crystals with a gap, this method's works of separation did worse than predicting no change. They are those of ideal, clean faces, and can be many times the measured ones, above all on diamond, SiC and nitrides.", "warnings": ["Nothing tests how far the two crystals would react in time, or whether this interface could be grown. Other faces, endings or oxygen contents can give very different values."], "caution": "Some of these results are doubtful; see the notes after them.", "substrate": {"formula": "Fe3Al2Si3", "space_group": "P-1", "lattice_lengths_A": [4.556, 6.258, 7.379], "face": "(001)", "cells_in_the_ending": 1, "outer_planes_before_relaxing": "Al, Fe at 0.7 Å, Si at 1.1 Å, FeAl at 2.1 Å", "on_the_relaxed_bare_face": "each element's outermost atom lies at a depth of 0.0 Å for Al, 0.5 Å for Fe and 0.9 Å for Si", "hse06_gap_eV": 1.0, "r2scan_rvv10_gap_without_spin_orbit_coupling_eV": 0.41, "spin_orbit_coupling_included": false, "bare_ionisation_energy_eV": 4.73, "bare_electron_affinity_eV": 3.72}, "film": {"formula": "HfTe2", "space_group": "P-3m1", "lattice_lengths_A": [3.964, 3.964, 6.768], "face": "(0001)", "cells_in_the_ending": 1, "outer_planes_before_relaxing": "Te, Hf at 1.7 Å", "on_the_relaxed_bare_face": "each element's outermost atom lies at a depth of 0.0 Å for Te and 1.7 Å for Hf", "note": "The lattice lengths are the unstrained crystal's, and the bare levels the strained film's.", "bare_work_function_eV": 4.9}, "fit": "6 cells of HfTe₂(0001) on 3 of Fe₃Al₂Si₃(001), with [1-100] along [110], in 84.1 Å² and 228 atoms; the film is strained by +3.4% and −0.5% in the plane and −1.2% along its normal", "values": {"electron_barrier_eV": 0.86, "hole_barrier_eV": 0.14, "work_of_separation_J_per_m2": 0.86, "shortest_distance_across_A": 2.58, "interface_dipole_eV": 0.32}, "standard_errors": {"electron_barrier_eV": 0.2, "hole_barrier_eV": 0.2, "interface_dipole_eV": 0.2}, "definitions": {"electron_barrier_eV": "The substrate's conduction edge less the Fermi level.", "hole_barrier_eV": "The Fermi level less the substrate's valence edge.", "work_of_separation_J_per_m2": "The energy to part the interface into two relaxed slabs, with the film still strained.", "shortest_distance_across_A": "The shortest distance between an atom of the substrate and one of the film.", "interface_dipole_eV": "How far joining raises the film's levels against the substrate's, from where a common vacuum level puts them.", "standard_errors": "Rough allowances for tied endings, a field in a slab, charge in r²SCAN's bands or a semimetal's gap on the k-mesh. They aren't statistical, and leave out the method's own error."}, "search": ["the learned potential PET-MAD, with D3's dispersion, relaxed 32 placings, and has a work of separation of 0.98 J/m² for this one", "Fe₃Al₂Si₃ ends, before relaxing and in one cell of its face, in Al, Fe at 0.7 Å, Si at 1.1 Å, FeAl at 2.1 Å", "HfTe₂ ends, before relaxing and in one cell of its face, in Te, Hf at 1.7 Å"], "other_endings": [], "bonding": "shortest distance across 2.58 Å (Te–Fe, the film's atom first); contacts within 1.17 times their covalent radii and 0.7 Å of both atoms' shortest: Te–Fe 4.8 per nm² at 2.58–2.88 Å, Te–Al 3.6 per nm² at 2.66–2.90 Å", "structure": {"cell_A": [[3.4, 6.15, 0.0], [-10.267, 6.15, 0.0], [0.0, 0.0, 53.76]], "symbols": "Al Fe Si Fe Al Si Fe Si Si Fe Si Al Fe Si Fe Al Al Fe Si Fe Al Si Fe Si Si Fe Si Al Fe Si Fe Al Al Fe Si Fe Al Si Fe Si Si Fe Si Al Fe Si Fe Al Al Fe Si Fe Al Si Fe Si Si Fe Si Al Fe Si Fe Al Al Fe Si Fe Al Si Fe Si Si Fe Si Al Fe Si Fe Al Al Fe Si Fe Al Si Fe Si Si Fe Si Al Fe Si Fe Al Al Fe Si Fe Al Si Fe Si Si Fe Si Al Fe Si Fe Al Al Fe Si Fe Al Si Fe Si Si Fe Si Al Fe Si Fe Al Al Fe Si Fe Al Si Fe Si Si Fe Si Al Fe Si Fe Al Al Fe Si Fe Al Si Fe Si Si Fe Si Al Fe Si Fe Al Al Fe Si Fe Al Si Fe Si Si Fe Si Al Fe Si Fe Al Al Fe Si Fe Al Si Fe Si Si Fe Si Al Fe Si Fe Al Te Hf Te Te Hf Te Te Hf Te Te Hf Te Te Hf Te Te Hf Te Te Hf Te Te Hf Te Te Hf Te Te Hf Te Te Hf Te Te Hf Te", "substrate_atoms": 192, "positions_from_the_learned_potential_A": [[-5.11, 8.96, 7.24], [-2.84, 8.93, 7.73], [-6.36, 10.94, 8.06], [-7.4, 4.82, 8.8], [-1.92, 7.15, 8.93], [-4.09, 8.78, 9.6], [-6.38, 9.69, 10.08], [-8.63, 5.76, 10.34], [-6.36, 5.31, 10.84], [-5.17, 7.49, 11.2], [-2.86, 8.38, 11.68], [-5.21, 9.96, 12.15], [-3.0, 6.22, 12.43], [-5.22, 6.43, 13.24], [-4.01, 8.36, 13.62], [-6.54, 4.41, 13.67], [-1.73, 8.6, 14.34], [-5.41, 10.81, 14.4], [-3.05, 6.59, 14.78], [-5.27, 6.79, 15.59], [-4.2, 9.22, 15.86], [-6.54, 10.79, 16.37], [-7.65, 5.51, 16.82], [-1.93, 7.67, 17.19], [-4.21, 7.28, 17.63], [-3.05, 9.43, 17.99], [-5.31, 10.31, 18.44], [-6.5, 5.73, 18.95], [-5.43, 8.16, 19.23], [-3.09, 8.36, 20.04], [-6.44, 10.29, 20.42], [-4.41, 6.34, 20.47], [-4.16, 10.53, 21.14], [-2.13, 6.59, 21.19], [-5.48, 8.52, 21.57], [-3.14, 8.72, 22.39], [-6.63, 11.15, 22.66], [-3.26, 6.57, 23.17], [-5.52, 7.44, 23.62], [-4.36, 9.6, 23.98], [-2.08, 9.21, 24.42], [-5.48, 11.36, 24.79], [-6.58, 6.09, 25.24], [-4.37, 7.66, 25.75], [-3.3, 10.09, 26.02], [-5.52, 10.29, 26.83], [-7.71, 6.07, 27.22], [-2.29, 8.27, 27.27], [-5.43, 6.31, 27.94], [-4.56, 8.52, 27.99], [-6.75, 4.3, 28.37], [-5.56, 10.66, 29.18], [-3.35, 6.92, 29.45], [-5.73, 8.51, 29.92], [-3.41, 9.38, 30.42], [-5.63, 5.4, 30.79], [-7.91, 4.95, 31.24], [-2.2, 7.18, 31.56], [-4.55, 8.06, 31.98], [-5.43, 3.53, 32.68], [-9.11, 5.92, 32.78], [-6.79, 5.84, 33.44], [-5.74, 7.93, 34.1], [-3.46, 7.84, 34.16], [0.6, 2.81, 7.24], [-7.39, 8.93, 7.73], [-0.65, 4.8, 8.06], [1.71, 4.82, 8.8], [-6.48, 7.15, 8.93], [-8.64, 8.78, 9.6], [-0.67, 3.54, 10.08], [0.48, 5.76, 10.34], [2.76, 5.31, 10.84], [0.54, 1.34, 11.2], [-7.41, 8.38, 11.68], [0.5, 3.81, 12.15], [-7.56, 6.22, 12.43], [-9.77, 6.43, 13.24], [-8.56, 8.36, 13.62], [-7.69, 10.56, 13.67], [-6.28, 8.6, 14.34], [0.3, 4.66, 14.4], [-7.6, 6.59, 14.78], [-9.82, 6.79, 15.59], [1.51, 3.07, 15.86], [-0.83, 4.64, 16.37], [1.46, 5.51, 16.82], [-6.49, 7.67, 17.19], [-8.76, 7.28, 17.63], [-7.6, 9.43, 17.99], [0.4, 4.16, 18.44], [2.62, 5.73, 18.95], [0.28, 2.01, 19.23], [-7.65, 8.36, 20.04], [-0.73, 4.14, 20.42], [-8.97, 6.34, 20.47], [1.55, 4.38, 21.14], [-6.69, 6.59, 21.19], [0.23, 2.37, 21.57], [-7.7, 8.72, 22.39], [-0.92, 5.0, 22.66], [-7.82, 6.57, 23.17], [0.19, 1.29, 23.62], [1.35, 3.45, 23.98], [-6.64, 9.21, 24.42], [0.23, 5.21, 24.79], [2.53, 6.09, 25.24], [-8.93, 7.66, 25.75], [-7.86, 10.09, 26.02], [0.19, 4.14, 26.83], [1.4, 6.07, 27.22], [-6.84, 8.27, 27.27], [-9.99, 6.31, 27.94], [1.15, 2.37, 27.99], [2.36, 4.3, 28.37], [0.14, 4.51, 29.19], [-7.91, 6.92, 29.46], [-0.02, 2.35, 29.91], [-7.94, 9.39, 30.41], [-6.78, 11.56, 30.77], [1.22, 4.96, 31.26], [-6.73, 7.2, 31.57], [-9.07, 8.09, 31.96], [-6.63, 9.71, 32.68], [0.0, 5.91, 32.78], [2.35, 5.96, 33.5], [-0.02, 1.79, 33.91], [-8.0, 7.84, 34.19], [-3.95, 2.81, 7.24], [-1.68, 2.78, 7.73], [-5.21, 4.8, 8.06], [-2.84, 4.82, 8.8], [-0.76, 1.0, 8.93], [-2.93, 2.63, 9.6], [-5.23, 3.54, 10.08], [-4.08, 5.76, 10.34], [-1.8, 5.31, 10.84], [-0.62, 7.49, 11.2], [-1.7, 2.23, 11.68], [-4.05, 3.81, 12.15], [1.55, 6.22, 12.43], [-0.66, 6.43, 13.24], [-2.85, 2.21, 13.62], [-1.98, 4.41, 13.67], [-0.57, 2.45, 14.34], [-4.26, 4.66, 14.4], [1.51, 6.59, 14.78], [-0.71, 6.79, 15.59], [-3.04, 3.07, 15.86], [-5.39, 4.64, 16.37], [-3.09, 5.51, 16.82], [-0.78, 1.52, 17.19], [0.35, 7.28, 17.63], [-1.89, 3.28, 17.99], [-4.15, 4.16, 18.44], [-1.94, 5.73, 18.95], [-0.87, 8.16, 19.23], [-1.94, 2.21, 20.04], [-5.28, 4.14, 20.42], [0.14, 6.34, 20.47], [-3.0, 4.38, 21.14], [2.42, 6.59, 21.19], [-0.92, 8.52, 21.57], [-1.99, 2.57, 22.39], [-5.47, 5.0, 22.66], [1.3, 6.57, 23.17], [-0.97, 7.44, 23.62], [-3.21, 3.45, 23.98], [-0.93, 3.06, 24.42], [-4.32, 5.21, 24.79], [-2.03, 6.09, 25.24], [0.19, 7.66, 25.75], [-2.15, 3.94, 26.02], [-4.37, 4.14, 26.83], [-3.16, 6.07, 27.22], [-1.13, 2.12, 27.27], [-0.88, 6.31, 27.94], [-3.4, 2.37, 27.99], [-2.2, 4.3, 28.37], [-4.42, 4.5, 29.19], [1.19, 6.91, 29.46], [-1.15, 8.5, 29.95], [-2.25, 3.24, 30.42], [-1.06, 5.41, 30.78], [-3.34, 4.99, 31.25], [-1.01, 1.05, 31.53], [0.09, 8.08, 32.04], [-0.92, 3.55, 32.68], [-4.58, 5.91, 32.8], [-2.18, 5.84, 33.5], [-1.2, 7.89, 33.94], [-2.32, 1.84, 34.47], [-0.9, 1.9, 46.52], [-6.65, 12.14, 44.79], [-8.94, 8.05, 43.07], [-0.84, 1.73, 39.87], [-6.72, 11.83, 38.02], [0.83, 1.9, 36.41], [-4.32, 3.95, 46.52], [0.2, 8.04, 44.79], [-2.09, 3.95, 43.07], [-4.51, 4.02, 39.79], [-3.15, 1.94, 38.35], [-2.18, 3.99, 36.5], [-0.91, 6.0, 46.52], [0.21, 3.94, 44.79], [1.32, 6.0, 43.07], [-1.06, 6.07, 39.96], [0.02, 4.03, 38.32], [1.15, 5.93, 36.54], [-7.75, 6.0, 46.52], [-3.22, 10.09, 44.79], [-5.51, 6.0, 43.07], [-7.79, 6.04, 39.61], [-6.73, 4.05, 37.9], [-5.43, 6.07, 36.17], [-4.33, 8.05, 46.52], [-3.21, 5.99, 44.79], [-2.1, 8.05, 43.07], [-4.47, 8.16, 39.63], [-3.3, 6.03, 38.16], [-1.91, 8.09, 36.42], [-7.76, 10.1, 46.52], [-6.64, 8.04, 44.79], [-5.52, 10.1, 43.07], [-7.8, 9.92, 39.77], [-6.69, 8.04, 37.8], [-5.54, 9.99, 35.99]], "relaxed_positions_A": [[-5.11, 8.96, 7.24], [-2.84, 8.93, 7.73], [-6.36, 10.94, 8.06], [-7.4, 4.82, 8.8], [-1.92, 7.15, 8.93], [-4.09, 8.78, 9.6], [-6.38, 9.69, 10.08], [-8.63, 5.76, 10.34], [-6.36, 5.31, 10.84], [-5.17, 7.49, 11.2], [-2.86, 8.38, 11.68], [-5.21, 9.96, 12.15], [-3.0, 6.22, 12.43], [-5.22, 6.43, 13.24], [-4.01, 8.36, 13.62], [-6.54, 4.41, 13.67], [-1.73, 8.6, 14.34], [-5.41, 10.81, 14.4], [-3.05, 6.59, 14.78], [-5.27, 6.79, 15.59], [-4.2, 9.22, 15.86], [-6.54, 10.79, 16.37], [-7.65, 5.51, 16.82], [-1.93, 7.67, 17.19], [-4.21, 7.28, 17.63], [-3.05, 9.43, 17.99], [-5.31, 10.31, 18.44], [-6.5, 5.73, 18.95], [-5.43, 8.16, 19.23], [-3.09, 8.36, 20.04], [-6.44, 10.29, 20.42], [-4.41, 6.34, 20.47], [-4.16, 10.53, 21.14], [-2.13, 6.59, 21.19], [-5.48, 8.52, 21.57], [-3.14, 8.72, 22.39], [-6.63, 11.15, 22.66], [-3.26, 6.57, 23.17], [-5.52, 7.44, 23.62], [-4.36, 9.6, 23.98], [-2.08, 9.21, 24.42], [-5.48, 11.36, 24.79], [-6.58, 6.09, 25.24], [-4.37, 7.66, 25.75], [-3.3, 10.09, 26.02], [-5.52, 10.29, 26.83], [-7.71, 6.07, 27.22], [-2.29, 8.27, 27.27], [-5.43, 6.31, 27.94], [-4.56, 8.52, 27.99], [-6.75, 4.3, 28.37], [-5.56, 10.66, 29.18], [-3.35, 6.92, 29.46], [-5.71, 8.51, 29.93], [-3.39, 9.38, 30.42], [-5.63, 5.38, 30.79], [-7.91, 4.94, 31.24], [-2.19, 7.16, 31.56], [-4.54, 8.04, 31.99], [-5.52, 3.5, 32.66], [-9.11, 5.9, 32.79], [-6.78, 5.82, 33.45], [-5.76, 7.89, 34.13], [-3.5, 7.8, 34.22], [0.6, 2.81, 7.24], [-7.39, 8.93, 7.73], [-0.65, 4.8, 8.06], [1.71, 4.82, 8.8], [-6.48, 7.15, 8.93], [-8.64, 8.78, 9.6], [-0.67, 3.54, 10.08], [0.48, 5.76, 10.34], [2.76, 5.31, 10.84], [0.54, 1.34, 11.2], [-7.41, 8.38, 11.68], [0.5, 3.81, 12.15], [-7.56, 6.22, 12.43], [-9.77, 6.43, 13.24], [-8.56, 8.36, 13.62], [-7.69, 10.56, 13.67], [-6.28, 8.6, 14.34], [0.3, 4.66, 14.4], [-7.6, 6.59, 14.78], [-9.82, 6.79, 15.59], [1.51, 3.07, 15.86], [-0.83, 4.64, 16.37], [1.46, 5.51, 16.82], [-6.49, 7.67, 17.19], [-8.76, 7.28, 17.63], [-7.6, 9.43, 17.99], [0.4, 4.16, 18.44], [2.62, 5.73, 18.95], [0.28, 2.01, 19.23], [-7.65, 8.36, 20.04], [-0.73, 4.14, 20.42], [-8.97, 6.34, 20.47], [1.55, 4.38, 21.14], [-6.69, 6.59, 21.19], [0.23, 2.37, 21.57], [-7.7, 8.72, 22.39], [-0.92, 5.0, 22.66], [-7.82, 6.57, 23.17], [0.19, 1.29, 23.62], [1.35, 3.45, 23.98], [-6.64, 9.21, 24.42], [0.23, 5.21, 24.79], [2.53, 6.09, 25.24], [-8.93, 7.66, 25.75], [-7.86, 10.09, 26.02], [0.19, 4.14, 26.83], [1.4, 6.07, 27.22], [-6.84, 8.27, 27.27], [-9.99, 6.31, 27.94], [1.15, 2.37, 27.99], [2.36, 4.3, 28.37], [0.14, 4.5, 29.18], [-7.91, 6.92, 29.46], [-0.0, 2.35, 29.93], [-7.94, 9.38, 30.41], [-6.79, 11.53, 30.77], [1.21, 4.95, 31.26], [-6.73, 7.18, 31.58], [-9.08, 8.08, 31.98], [-6.69, 9.67, 32.7], [0.02, 5.88, 32.81], [2.36, 5.94, 33.5], [-0.03, 1.8, 33.95], [-8.02, 7.77, 34.21], [-3.95, 2.81, 7.24], [-1.68, 2.78, 7.73], [-5.21, 4.8, 8.06], [-2.84, 4.82, 8.8], [-0.76, 1.0, 8.93], [-2.93, 2.63, 9.6], [-5.23, 3.54, 10.08], [-4.08, 5.76, 10.34], [-1.8, 5.31, 10.84], [-0.62, 7.49, 11.2], [-1.7, 2.23, 11.68], [-4.05, 3.81, 12.15], [1.55, 6.22, 12.43], [-0.66, 6.43, 13.24], [-2.85, 2.21, 13.62], [-1.98, 4.41, 13.67], [-0.57, 2.45, 14.34], [-4.26, 4.66, 14.4], [1.51, 6.59, 14.78], [-0.71, 6.79, 15.59], [-3.04, 3.07, 15.86], [-5.39, 4.64, 16.37], [-3.09, 5.51, 16.82], [-0.78, 1.52, 17.19], [0.35, 7.28, 17.63], [-1.89, 3.28, 17.99], [-4.15, 4.16, 18.44], [-1.94, 5.73, 18.95], [-0.87, 8.16, 19.23], [-1.94, 2.21, 20.04], [-5.28, 4.14, 20.42], [0.14, 6.34, 20.47], [-3.0, 4.38, 21.14], [2.42, 6.59, 21.19], [-0.92, 8.52, 21.57], [-1.99, 2.57, 22.39], [-5.47, 5.0, 22.66], [1.3, 6.57, 23.17], [-0.97, 7.44, 23.62], [-3.21, 3.45, 23.98], [-0.93, 3.06, 24.42], [-4.32, 5.21, 24.79], [-2.03, 6.09, 25.24], [0.19, 7.66, 25.75], [-2.15, 3.94, 26.02], [-4.37, 4.14, 26.83], [-3.16, 6.07, 27.22], [-1.13, 2.12, 27.27], [-0.88, 6.31, 27.94], [-3.4, 2.37, 27.99], [-2.2, 4.3, 28.37], [-4.41, 4.5, 29.19], [1.2, 6.91, 29.46], [-1.14, 8.5, 29.96], [-2.25, 3.22, 30.42], [-1.06, 5.38, 30.79], [-3.34, 4.97, 31.25], [-1.01, 1.02, 31.54], [0.06, 8.04, 32.05], [-1.03, 3.5, 32.65], [-4.56, 5.89, 32.81], [-2.19, 5.84, 33.5], [-1.24, 7.9, 33.97], [-2.35, 1.7, 34.47], [-0.91, 1.9, 46.61], [-6.66, 12.14, 44.88], [-8.95, 8.05, 43.16], [-0.86, 1.76, 39.96], [-6.72, 11.92, 38.12], [0.83, 1.93, 36.44], [-4.33, 3.95, 46.61], [0.19, 8.04, 44.88], [-2.1, 3.95, 43.16], [-4.51, 4.06, 39.85], [-3.19, 1.95, 38.42], [-2.19, 3.96, 36.57], [-0.92, 6.0, 46.61], [0.2, 3.94, 44.88], [1.31, 6.0, 43.16], [-1.06, 6.08, 40.04], [0.01, 4.03, 38.39], [1.15, 5.95, 36.65], [-7.76, 6.0, 46.61], [-3.24, 10.09, 44.88], [-5.52, 6.0, 43.16], [-7.78, 6.05, 39.69], [-6.74, 4.04, 37.97], [-5.44, 6.07, 36.23], [-4.35, 8.05, 46.61], [-3.22, 5.99, 44.88], [-2.11, 8.05, 43.16], [-4.47, 8.17, 39.68], [-3.28, 6.06, 38.2], [-1.91, 8.09, 36.46], [-7.77, 10.1, 46.61], [-6.65, 8.04, 44.88], [-5.54, 10.1, 43.16], [-7.8, 9.94, 39.82], [-6.74, 8.04, 37.83], [-5.56, 9.99, 36.08]], "largest_force_eV_per_A": 0.027}, "notes_on_the_results": {"warnings": ["Alone, the slab of Fe₃Al₂Si₃ has states deep in its gap, as a face that isn't fully reconstructed does. Its bare levels, the dipole and the work may therefore be far from a real surface's, and so may the line-up where the crystals hardly bond.", "The Fermi level has reached r²SCAN's own valence band, whose carriers hold it back, so the barriers are less sure. The edges are read just behind the relaxed atoms.", "HfTe₂ has few states at its Fermi level, which its faces, strain or doping can therefore move, and it's calculated without spin–orbit coupling."]}, "run_times": ["structure search with the learned potential PET-MAD and D3 (228 atoms): 434 s on 16 vCPUs (AMD EPYC).", "r²SCAN+rVV10 potentials and edges of a bulk crystal in our DFT code (16 atoms): 7 s on 16 vCPUs (AMD EPYC).", "HSE06 band edges of a bulk crystal in our DFT code (16 atoms): 9 s on 16 vCPUs (AMD EPYC).", "r²SCAN+rVV10 relaxation of a slab in our DFT code, 3 runs (36 to 228 atoms): 31 to 824 s each on 16 vCPUs (Intel Xeon).", "r²SCAN+rVV10 single point of a slab in our DFT code, 2 runs (192 to 228 atoms): 337 to 1,293 s each on 60 vCPUs (Intel Xeon).", "r²SCAN+rVV10 single point of a slab in our DFT code (36 atoms): 95 s on 16 vCPUs (Intel Xeon)."]}